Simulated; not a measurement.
{"material": "Fm-3m PtIn₂(110) on F-43m GaSb(110)", "family": "metals on semiconductors and insulators", "design": {"substrate": "GaSb", "film": "PtIn2", "fit": 1}, "method": "One abrupt interface between two stoichiometric slabs in vacuum, at 0 K, with the film strained to the substrate. Each crystal was relaxed beforehand in r²SCAN+rVV10 in VASP. The learned potential PET-MAD ranked its faces and endings, and with D3 chose the arrangement, and but for a ferromagnet set the film's thinning and inner displacements and each slab's far face, which DFT holds as they are. r²SCAN+rVV10 in our DFT code (PAW, 480 eV, dipole correction) relaxed up to 6 Å on each side of the interface, and the same atoms of each slab alone, for up to three pairs of endings. The values are those of the pair with the highest work of separation less what its two cuts cost in the potential. Band edges are those of the unstrained bulk crystals in HSE06, plus any spin–orbit shift from r²SCAN in VASP, lined up by the atoms' potentials in each slab's middle, and followed to the interface along any field there.", "check_against_measurements": {"summary": "The barriers were compared with published measurements on 249 pairs, whatever face was measured and with a pair's two barriers related by its measured gap, and were 0.45 eV off for electrons and 0.53 for holes (root mean square), with the largest misses on wide gaps. Their differences between two substrates under one metal beat predicting none, though for electrons only narrowly without the gaps of over 5 eV, but those between two metals on one substrate didn't: they were 0.44 eV off against 0.38, though 70% of those measured at 0.2 eV or more had the right sign. The works were compared with those of 62 pairs, mostly from liquid drops on ceramics or glass and then raised by 28% (the median by which the solid metals' calculated surface energies exceed their liquids' measured surface tensions), and were 0.76 J/m² too high on average, most of all on nitrides, SiC and diamond, and their differences were worse than predicting none (1.04 against 0.54 J/m²). The dipole is unchecked. Where two metals' barriers were calculated to differ by 0.65 eV or more, the measured difference was typically a third of that, so a ranking of metals is the calculation's, and may not hold in real contacts. The 25 electron barriers that were calculated at 0.6 eV or less, with 1.5 eV or more for holes, were 0.5 eV too low on average. About a fifth of the library was added after this comparison: most of its magnets, ordered alloys and semimetals, every crystal of over 24 atoms, and those with Pr, Nd or a noble gas. Eleven electron barriers with those metals, seven of them Cr's, were then 0.77 eV off, or 0.43 without Cr on BN, which was 2.2 eV too low. Three more were stopped unfinished.", "properties": {"electron barrier": {"bar": "missed, with an error in a change of substrate of 0.63 eV, against a bar of 0.40 and 1.31 for predicting no change", "least_change_taken_as_resolved": "0.65 eV"}, "hole barrier": {"bar": "missed, with an error in a change of substrate of 0.80 eV, against a bar of 0.40 and 1.71 for predicting no change", "least_change_taken_as_resolved": "0.8 eV"}}, "failed": {"a barrier's change between two metals on one substrate": "an error of 0.44 eV, against a bar of 0.40 and 0.38 for predicting no change", "work of separation": "an error in a change of 1.04 J/m², against a bar of 0.45 and 0.54 for predicting no change"}}, "known_limit": "Against measurements of liquid metals on crystals with a gap, this method's works of separation did worse than predicting no change. They are those of ideal, clean faces, and can be many times the measured ones, above all on diamond, SiC and nitrides. Our DFT code often warns that a k-mesh, which is shifted off Γ, lacks the crystal's symmetry. For 107 bulk crystals with that warning, the HSE06 gaps were within 0.1 eV of VASP's. Its effect on the slabs is untested.", "warnings": ["Nothing tests whether the two crystals would react, or whether this interface could be grown. Other faces, endings or oxygen contents can give very different values."], "substrate": {"formula": "GaSb", "space_group": "F-43m", "lattice_lengths_A": [6.11, 6.11, 6.11], "face": "(110)", "cells_in_the_ending": 1, "outer_planes_before_relaxing": "GaSb, GaSb at 2.2 Å", "hse06_gap_eV": 0.61, "spin_orbit_coupling_included": true, "bare_ionisation_energy_eV": 4.56, "bare_electron_affinity_eV": 3.95}, "film": {"formula": "PtIn2", "space_group": "Fm-3m", "lattice_lengths_A": [6.387, 6.387, 6.387], "face": "(110)", "cells_in_the_ending": 1, "outer_planes_before_relaxing": "PtIn₂, PtIn₂ at 2.3 Å", "bare_work_function_eV": 4.54}, "fit": "1 cell of PtIn₂(110) on 1 of GaSb(110), with [1-10] along [1-10], in 26.4 Å² and 40 atoms; the film is strained by −4.3% and −4.3% in the plane and +4.8% along its normal", "values": {"electron_barrier_eV": 0.45, "hole_barrier_eV": 0.17, "work_of_separation_J_per_m2": 1.31, "shortest_distance_across_A": 2.67, "interface_dipole_eV": 0.15}, "standard_errors": {}, "definitions": {"electron_barrier_eV": "The substrate's conduction edge less the Fermi level.", "hole_barrier_eV": "The Fermi level less the substrate's valence edge.", "work_of_separation_J_per_m2": "The energy to part the interface into two relaxed slabs, with the film still strained.", "shortest_distance_across_A": "The shortest distance between an atom of the substrate and one of the film.", "interface_dipole_eV": "How far joining raises the film's levels against the substrate's, from where a common vacuum level puts them."}, "search": ["the learned potential PET-MAD, with D3's dispersion, relaxed 32 placings, and has a work of separation of 1.38 J/m² for this one", "GaSb ends, before relaxing and in one cell of its face, in GaSb, GaSb at 2.2 Å", "PtIn₂ ends, before relaxing and in one cell of its face, in PtIn₂, PtIn₂ at 2.3 Å"], "other_endings": [], "bonding": "shortest distance across 2.67 Å (Pt–Sb, the film's atom first); contacts within 1.17 times their covalent radii and 0.7 Å of both atoms' shortest: Pt–Sb 3.8 per nm² at 2.67 Å, In–Ga 7.6 per nm² at 2.76–2.98 Å", "structure": {"cell_A": [[4.32, 0.0, 0.0], [0.0, 6.11, 0.0], [0.0, 0.0, 50.4]], "symbols": "Ga Sb Ga Sb Ga Sb Ga Sb Ga Sb Ga Sb Ga Sb Ga Sb Ga Sb Ga Sb Ga Sb Pt In In Pt In In Pt In In Pt In In Pt In In Pt In In", "substrate_atoms": 22, "positions_from_the_learned_potential_A": [[4.31, 0.46, 7.87], [2.15, 1.74, 7.09], [2.16, 3.03, 9.42], [0.0, 4.57, 9.55], [0.0, 0.01, 11.69], [2.16, 1.55, 11.66], [2.16, 3.05, 13.84], [0.0, 4.58, 13.84], [0.0, 0.0, 16.0], [2.16, 1.53, 16.0], [2.16, 3.05, 18.16], [0.0, 4.58, 18.16], [0.0, 0.0, 20.32], [2.16, 1.53, 20.32], [2.16, 3.05, 22.48], [0.0, 4.58, 22.48], [4.32, 0.01, 24.63], [2.16, 1.53, 24.64], [2.15, 3.06, 26.8], [4.31, 4.57, 26.78], [4.32, 6.06, 28.94], [2.16, 1.56, 28.98], [4.32, 5.86, 43.07], [2.16, 4.27, 43.31], [2.16, 1.35, 43.31], [2.16, 2.81, 40.82], [4.32, 1.23, 40.81], [4.32, 4.39, 40.81], [4.32, 5.87, 38.46], [2.16, 4.28, 38.46], [2.16, 1.35, 38.46], [2.16, 2.82, 36.11], [4.32, 1.22, 36.12], [4.32, 4.39, 36.11], [4.32, 5.8, 33.79], [2.16, 4.22, 33.64], [2.16, 1.3, 33.82], [2.16, 2.74, 31.36], [4.32, 1.2, 31.56], [4.31, 4.36, 31.16]], "relaxed_positions_A": [[4.31, 0.46, 7.87], [2.15, 1.74, 7.09], [2.16, 3.03, 9.42], [0.0, 4.57, 9.55], [0.0, 0.01, 11.69], [2.16, 1.55, 11.66], [2.16, 3.05, 13.84], [0.0, 4.58, 13.84], [0.0, 0.0, 16.0], [2.16, 1.53, 16.0], [2.16, 3.05, 18.16], [0.0, 4.58, 18.16], [0.0, 0.0, 20.32], [2.16, 1.53, 20.32], [2.16, 3.05, 22.48], [0.0, 4.58, 22.48], [4.32, -0.01, 24.64], [2.16, 1.51, 24.64], [2.16, 3.03, 26.8], [4.32, 4.54, 26.78], [4.32, 6.0, 28.95], [2.16, 1.51, 28.98], [4.31, 5.94, 43.08], [2.15, 4.35, 43.32], [2.15, 1.43, 43.33], [2.16, 2.89, 40.83], [4.32, 1.31, 40.83], [4.32, 4.47, 40.82], [4.32, 5.95, 38.48], [2.16, 4.36, 38.48], [2.16, 1.43, 38.48], [2.16, 2.88, 36.12], [4.32, 1.26, 36.1], [4.32, 4.46, 36.12], [4.32, 5.85, 33.78], [2.16, 4.26, 33.63], [2.16, 1.35, 33.85], [2.16, 2.79, 31.32], [4.32, 1.28, 31.59], [4.32, 4.45, 31.23]], "largest_force_eV_per_A": 0.012}, "run_times": ["structure search with the learned potential PET-MAD and D3 (40 atoms): 81 s on 16 vCPUs (AMD EPYC).", "r²SCAN+rVV10 potentials and edges of a bulk crystal in our DFT code (2 atoms): 4 s on 16 vCPUs (AMD EPYC).", "HSE06 band edges of a bulk crystal in our DFT code (2 atoms): 8 s on 16 vCPUs (AMD EPYC).", "r²SCAN+rVV10 relaxation of a slab in our DFT code, 3 runs (18 to 40 atoms): 17 to 91 s each on 16 vCPUs (AMD EPYC, Intel Xeon).", "r²SCAN+rVV10 single point of a slab in our DFT code, 3 runs (18 to 40 atoms): 17 to 85 s each on 16 vCPUs (AMD EPYC, Intel Xeon)."]}